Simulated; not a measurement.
{"material": "Amm2 La₄O₄Se₃(110) on Pnma BaBr₂(101)", "family": "junctions of semiconductors and insulators", "design": {"substrate": "BaBr2", "film": "La4O4Se3", "fit": 1}, "method": "One abrupt interface between two stoichiometric slabs in vacuum, at 0 K, with the film strained to the substrate. Indices are on the axes of each space group's standard setting. Each crystal was relaxed beforehand in r²SCAN+rVV10 in VASP. The learned potential PET-MAD ranked its faces and endings, and with D3 chose the arrangement, and but for magnetic metals and some other magnets set the film's thinning and inner displacements and each slab's far face, which DFT holds as they are. r²SCAN+rVV10 in our DFT code (PAW, 480 eV, dipole correction) relaxed up to 6 Å on each side of the interface, and the same atoms of each slab alone, for up to three pairs of endings. The values are those of the pair with the highest work of separation less the cost of its two cuts, which is the potential's less what the bare slabs gain in DFT. Band edges are those of the unstrained bulk crystals in HSE06, plus any spin–orbit shift from r²SCAN in VASP, lined up by the atoms' potentials in each slab's middle, and followed to the interface along any field there.", "check_against_measurements": {"summary": "The valence offsets were compared with published measurements on 103 pairs, whatever face was measured, and the conduction offsets on 40, many of them derived from measured gaps. They were 0.91 and 0.93 eV off (root mean square). Half of the valence offsets were within 0.38 eV, but 19 missed by over 1 eV, and the worst by 3.9 eV. Sorted afterwards, those with a face that is said to be made neutral by a partly filled plane, or with a warning of a field, did no better than predicting no change, and those with a gap of over 6 eV were about 1.2 eV off. The work and the dipole are unchecked. About a fifth of the library was added after this comparison: most of its magnets, ordered alloys and semimetals, every crystal of over 24 atoms, and those with Pr, Nd or a noble gas.", "properties": {"valence offset": {"bar": "missed, with a mean error in a change of 0.92 eV, against a bar of 0.35 and 1.76 for predicting no change", "least_change_taken_as_resolved": "0.95 eV"}, "conduction offset": {"bar": "missed, with a mean error in a change of 0.70 eV, against a bar of 0.35 and 1.42 for predicting no change", "least_change_taken_as_resolved": "0.95 eV"}}}, "known_limit": "Our DFT code often warns that a k-mesh, which is shifted off Γ, lacks the crystal's symmetry. For 107 bulk crystals with that warning, the HSE06 gaps were within 0.1 eV of VASP's. Its effect on the slabs is untested.", "warnings": ["Nothing tests how far the two crystals would react in time, or whether this interface could be grown. Other faces, endings or oxygen contents can give very different values."], "caution": "Some of these results are doubtful; see the notes after them.", "substrate": {"formula": "BaBr2", "space_group": "Pnma", "lattice_lengths_A": [8.241, 4.939, 9.924], "face": "(101)", "cells_in_the_ending": 1, "outer_planes_before_relaxing": "Br, Ba at 1.3 Å, Br at 1.8 Å, Br at 2.4 Å", "on_the_relaxed_bare_face": "each element's outermost atom lies at a depth of 0.0 Å for Br and 1.4 Å for Ba", "hse06_gap_eV": 5.19, "r2scan_rvv10_gap_without_spin_orbit_coupling_eV": 4.68, "spin_orbit_coupling_included": true, "bare_ionisation_energy_eV": 7.63, "bare_electron_affinity_eV": 2.44}, "film": {"formula": "La4O4Se3", "space_group": "Amm2", "lattice_lengths_A": [8.534, 4.092, 13.157], "face": "(110)", "cells_in_the_ending": 1, "outer_planes_before_relaxing": "LaO, Se at 0.4 Å, La₂O₂Se at 0.9 Å, Se at 1.5 Å (the cut goes through a plane of La₂O₂, and leaves it partly filled, with LaO)", "on_the_relaxed_bare_face": "each element's outermost atom lies at a depth of 0.0 Å for Se, 0.1 Å for O and 0.2 Å for La", "note": "The lattice lengths are the unstrained crystal's, and the bare levels the strained film's.", "hse06_gap_eV": 2.23, "r2scan_rvv10_gap_without_spin_orbit_coupling_eV": 1.81, "spin_orbit_coupling_included": true, "bare_ionisation_energy_eV": 4.55, "bare_electron_affinity_eV": 2.32}, "fit": "1 cell of La₄O₄Se₃(110) on 2 of BaBr₂(101), with [1-10] along [010], in 127.4 Å² and 182 atoms; the film is strained by +4.4% and −2.0% in the plane and −0.7% along its normal", "values": {"valence_offset_eV": 2.06, "conduction_offset_eV": -0.91, "work_of_separation_J_per_m2": 0.99, "shortest_distance_across_A": 2.43, "interface_dipole_eV": -1.02, "alignment": "straddling (type I), with the lower conduction edge in La₄O₄Se₃ and the higher valence edge in La₄O₄Se₃"}, "standard_errors": {}, "definitions": {"valence_offset_eV": "The film's valence edge less the substrate's.", "conduction_offset_eV": "The film's conduction edge less the substrate's.", "work_of_separation_J_per_m2": "The energy to part the interface into two relaxed slabs, with the film still strained.", "shortest_distance_across_A": "The shortest distance between an atom of the substrate and one of the film.", "interface_dipole_eV": "How far joining raises the film's levels against the substrate's, from where a common vacuum level puts them."}, "search": ["the learned potential PET-MAD, with D3's dispersion, relaxed 32 placings of 2 pairs of endings, and has a work of separation of 1.01 J/m² for this one", "BaBr₂ ends, before relaxing and in one cell of its face, in Br, Ba at 1.3 Å, Br at 1.8 Å, Br at 2.4 Å", "La₄O₄Se₃ ends, before relaxing and in one cell of its face, in LaO, Se at 0.4 Å, La₂O₂Se at 0.9 Å, Se at 1.5 Å (the cut goes through a plane of La₂O₂, and leaves it partly filled, with LaO)"], "other_endings": ["in the same DFT with BaBr₂ ending in Br, BaBr at 2.1 Å, which ranks 0.04 J/m² behind: valence offset +2.01 eV, conduction offset −0.95 eV, dipole −0.74 eV and work of separation 0.93 J/m², with a bare ionisation energy of 7.30 eV for BaBr₂ and O–Ba nearest across (its joined cell's furthest atom, of Br, moved 3.96 Å; less sure, for a rearranged joined cell, a rearranged bare slab and the start of a reaction or of mixing)"], "bonding": "shortest distance across 2.43 Å (O–Ba, the film's atom first); contacts within 1.17 times their covalent radii and 0.7 Å of both atoms' shortest: O–Ba 2.4 per nm² at 2.43–2.67 Å, La–Br 7.1 per nm² at 3.03–3.58 Å, Se–Ba 0.8 per nm² at 3.30 Å", "structure": {"cell_A": [[9.878, 0.0, 0.0], [0.0, 12.9, 0.0], [0.0, 0.0, 51.84]], "symbols": "Br Ba Br Br Br Ba Ba Br Br Br Ba Br Br Ba Br Br Br Ba Ba Br Br Br Ba Br Br Ba Br Br Br Ba Ba Br Br Br Ba Br Br Ba Br Br Br Ba Ba Br Br Br Ba Br Br Ba Br Br Br Ba Ba Br Br Br Ba Br Br Ba Br Br Br Ba Ba Br Br Br Ba Br O La Se La La O O Se Se La O O La Se La La O O Se Se La O O La Se La La O O Se Se La O O La Se La La O O Se Se La O O La Se La La O O Se Se La O O La Se La La O O Se Se La O O La Se La La O O Se Se La O O La Se La La O O Se Se La O O La Se La La O O Se Se La O O La Se La La O O Se Se La O", "substrate_atoms": 72, "positions_from_the_learned_potential_A": [[3.71, 1.48, 6.81], [3.7, 4.32, 8.21], [1.23, 6.37, 8.08], [3.7, 9.59, 9.11], [1.24, 2.55, 9.57], [3.7, 12.8, 9.51], [1.23, 8.32, 10.9], [3.7, 5.56, 11.19], [1.24, 11.72, 11.44], [3.7, 1.69, 12.16], [1.23, 3.7, 12.72], [3.7, 9.19, 12.97], [1.23, 6.61, 13.91], [3.7, 12.12, 14.28], [1.23, 1.22, 14.8], [3.7, 4.11, 15.35], [1.23, 10.26, 15.71], [3.7, 7.48, 15.79], [1.23, 3.05, 17.44], [3.7, 0.27, 17.52], [1.23, 6.42, 17.87], [3.7, 9.31, 18.43], [1.23, 11.31, 18.94], [3.7, 3.92, 19.31], [1.23, 1.34, 20.25], [3.65, 6.84, 20.52], [1.33, 8.84, 21.4], [4.28, 12.09, 22.8], [1.24, 5.03, 22.04], [3.67, 2.38, 22.28], [3.07, 11.05, 25.78], [4.36, 8.39, 24.24], [1.27, 1.67, 24.4], [3.2, 4.87, 25.12], [1.22, 7.56, 24.62], [0.22, 10.81, 24.59], [8.65, 1.48, 6.81], [8.64, 4.32, 8.21], [6.17, 6.37, 8.08], [8.64, 9.59, 9.11], [6.17, 2.55, 9.57], [8.64, 12.8, 9.51], [6.17, 8.32, 10.9], [8.64, 5.56, 11.19], [6.17, 11.72, 11.44], [8.64, 1.69, 12.16], [6.17, 3.7, 12.72], [8.64, 9.19, 12.97], [6.17, 6.61, 13.91], [8.64, 12.12, 14.28], [6.17, 1.22, 14.8], [8.64, 4.11, 15.35], [6.17, 10.26, 15.71], [8.64, 7.48, 15.79], [6.17, 3.05, 17.44], [8.64, 0.27, 17.52], [6.17, 6.42, 17.87], [8.64, 9.31, 18.43], [6.17, 11.31, 18.94], [8.64, 3.92, 19.31], [6.17, 1.34, 20.25], [8.75, 6.85, 20.39], [6.13, 8.77, 20.96], [8.62, 11.82, 21.22], [6.19, 4.42, 22.52], [8.66, 2.11, 22.18], [7.05, 10.38, 23.55], [8.21, 7.32, 23.43], [7.37, 0.4, 25.04], [9.52, 5.21, 26.21], [6.21, 5.95, 25.67], [7.6, 8.99, 26.43], [0.26, 5.86, 44.98], [5.27, 7.13, 44.81], [0.13, 9.48, 45.03], [2.88, 11.14, 43.95], [8.55, 4.83, 44.16], [3.53, 6.11, 44.25], [7.78, 12.79, 44.02], [3.6, 2.2, 44.12], [7.8, 9.05, 44.08], [1.39, 6.98, 43.5], [1.38, 12.28, 43.15], [6.31, 5.78, 43.52], [6.08, 0.74, 43.09], [0.41, 2.76, 42.9], [4.21, 4.64, 42.46], [9.03, 11.6, 42.67], [4.16, 12.15, 42.49], [9.21, 6.1, 42.34], [4.53, 8.82, 42.58], [8.06, 2.85, 41.83], [2.31, 0.71, 41.5], [2.35, 5.79, 41.54], [7.05, 12.27, 41.37], [7.19, 7.07, 41.43], [1.49, 9.28, 41.17], [5.17, 11.16, 40.52], [0.3, 4.91, 40.54], [5.25, 5.86, 40.66], [0.22, 12.72, 40.54], [5.17, 2.32, 40.47], [9.11, 9.29, 40.18], [3.32, 7.05, 39.75], [3.25, 12.31, 39.69], [8.09, 5.85, 39.64], [8.03, 0.64, 39.61], [2.32, 2.86, 39.27], [6.13, 4.71, 38.75], [1.2, 11.4, 38.75], [6.13, 12.32, 38.75], [1.19, 6.21, 38.75], [6.14, 8.76, 38.75], [0.08, 2.84, 38.24], [4.23, 0.64, 37.89], [4.18, 5.86, 37.85], [9.02, 12.3, 37.81], [8.96, 7.09, 37.78], [3.25, 9.31, 37.44], [7.06, 11.16, 36.91], [2.12, 4.95, 36.92], [7.05, 5.87, 36.92], [2.11, 12.66, 36.92], [7.06, 2.31, 36.92], [1.0, 9.29, 36.4], [5.15, 7.09, 36.06], [5.1, 12.31, 36.02], [0.06, 5.85, 35.97], [0.0, 0.64, 35.94], [4.17, 2.86, 35.61], [7.98, 4.71, 35.08], [3.04, 11.4, 35.08], [7.98, 12.32, 35.08], [3.04, 6.21, 35.08], [7.99, 8.76, 35.08], [1.93, 2.84, 34.57], [6.08, 0.64, 34.22], [6.02, 5.86, 34.19], [0.98, 12.3, 34.14], [0.92, 7.09, 34.11], [5.09, 9.31, 33.77], [8.9, 11.16, 33.25], [3.97, 4.95, 33.25], [8.9, 5.87, 33.25], [3.96, 12.66, 33.25], [8.91, 2.31, 33.25], [2.85, 9.29, 32.74], [6.99, 7.08, 32.4], [6.96, 12.3, 32.38], [1.9, 5.86, 32.31], [1.85, 0.6, 32.27], [6.03, 2.84, 31.99], [9.84, 4.74, 31.43], [4.88, 11.37, 31.45], [9.82, 12.3, 31.37], [4.9, 6.25, 31.49], [9.87, 8.76, 31.45], [3.79, 2.8, 30.97], [7.91, 0.64, 30.6], [7.93, 5.84, 30.6], [2.82, 12.26, 30.47], [2.78, 7.14, 30.43], [6.96, 9.33, 30.16], [0.91, 11.16, 29.51], [5.83, 4.99, 29.56], [0.86, 5.79, 29.52], [5.82, 12.65, 29.71], [0.83, 2.29, 29.48], [4.74, 9.28, 29.07], [8.77, 7.08, 28.76], [8.8, 12.28, 28.58], [3.68, 5.72, 28.88], [3.74, 0.63, 28.64], [7.46, 2.62, 28.2], [2.09, 4.64, 27.98], [6.61, 11.47, 27.88], [1.74, 12.48, 27.66], [6.87, 6.21, 28.03], [1.64, 8.66, 27.75], [5.33, 3.01, 27.08], [9.78, 0.69, 27.0], [4.73, 12.28, 27.1]], "relaxed_positions_A": [[3.71, 1.48, 6.81], [3.7, 4.32, 8.21], [1.23, 6.37, 8.08], [3.7, 9.59, 9.11], [1.24, 2.55, 9.57], [3.7, 12.8, 9.51], [1.23, 8.32, 10.9], [3.7, 5.56, 11.19], [1.24, 11.72, 11.44], [3.7, 1.69, 12.16], [1.23, 3.7, 12.72], [3.7, 9.19, 12.97], [1.23, 6.61, 13.91], [3.7, 12.12, 14.28], [1.23, 1.22, 14.8], [3.7, 4.11, 15.35], [1.23, 10.26, 15.71], [3.7, 7.48, 15.79], [1.23, 3.05, 17.44], [3.7, 0.27, 17.52], [1.23, 6.42, 17.87], [3.7, 9.31, 18.43], [1.23, 11.31, 18.94], [3.7, 3.92, 19.31], [1.23, 1.34, 20.25], [3.69, 6.84, 20.63], [1.33, 8.85, 21.39], [4.24, 12.07, 22.73], [1.22, 5.02, 22.01], [3.66, 2.38, 22.29], [3.06, 11.01, 25.8], [4.32, 8.37, 24.13], [1.29, 1.7, 24.41], [3.19, 4.88, 25.05], [1.18, 7.58, 24.63], [0.18, 10.87, 24.61], [8.65, 1.48, 6.81], [8.64, 4.32, 8.21], [6.17, 6.37, 8.08], [8.64, 9.59, 9.11], [6.17, 2.55, 9.57], [8.64, 12.8, 9.51], [6.17, 8.32, 10.9], [8.64, 5.56, 11.19], [6.17, 11.72, 11.44], [8.64, 1.69, 12.16], [6.17, 3.7, 12.72], [8.64, 9.19, 12.97], [6.17, 6.61, 13.91], [8.64, 12.12, 14.28], [6.17, 1.22, 14.8], [8.64, 4.11, 15.35], [6.17, 10.26, 15.71], [8.64, 7.48, 15.79], [6.17, 3.05, 17.44], [8.64, 0.27, 17.52], [6.17, 6.42, 17.87], [8.64, 9.31, 18.43], [6.17, 11.31, 18.94], [8.64, 3.92, 19.31], [6.17, 1.34, 20.25], [8.78, 6.85, 20.39], [6.16, 8.78, 20.94], [8.62, 11.8, 21.2], [6.15, 4.48, 22.43], [8.66, 2.1, 22.2], [7.02, 10.4, 23.54], [8.19, 7.33, 23.41], [7.36, 0.46, 24.95], [9.5, 5.21, 26.17], [6.18, 5.97, 25.68], [7.56, 8.97, 26.39], [0.25, 5.84, 44.98], [5.26, 7.11, 44.82], [0.13, 9.45, 45.03], [2.87, 11.12, 43.95], [8.54, 4.81, 44.16], [3.52, 6.09, 44.26], [7.77, 12.76, 44.02], [3.6, 2.17, 44.12], [7.79, 9.03, 44.08], [1.39, 6.96, 43.5], [1.38, 12.26, 43.16], [6.31, 5.76, 43.52], [6.07, 0.72, 43.09], [0.4, 2.74, 42.9], [4.2, 4.62, 42.46], [9.02, 11.58, 42.68], [4.16, 12.13, 42.5], [9.21, 6.08, 42.35], [4.52, 8.8, 42.58], [8.05, 2.83, 41.84], [2.3, 0.69, 41.5], [2.35, 5.77, 41.54], [7.04, 12.25, 41.37], [7.19, 7.04, 41.43], [1.48, 9.26, 41.17], [5.17, 11.14, 40.53], [0.29, 4.89, 40.54], [5.24, 5.83, 40.66], [0.22, 12.69, 40.54], [5.17, 2.3, 40.48], [9.1, 9.27, 40.18], [3.31, 7.03, 39.75], [3.25, 12.29, 39.69], [8.09, 5.83, 39.64], [8.03, 0.62, 39.61], [2.32, 2.83, 39.27], [6.13, 4.69, 38.75], [1.19, 11.38, 38.75], [6.12, 12.29, 38.75], [1.19, 6.19, 38.75], [6.14, 8.74, 38.75], [0.08, 2.82, 38.24], [4.22, 0.62, 37.89], [4.17, 5.84, 37.86], [9.01, 12.28, 37.81], [8.95, 7.07, 37.78], [3.24, 9.28, 37.44], [7.05, 11.14, 36.92], [2.11, 4.93, 36.92], [7.05, 5.84, 36.92], [2.11, 12.64, 36.92], [7.06, 2.29, 36.92], [1.0, 9.27, 36.41], [5.15, 7.07, 36.06], [5.1, 12.29, 36.02], [0.05, 5.83, 35.98], [-0.0, 0.62, 35.95], [4.17, 2.83, 35.61], [7.97, 4.69, 35.08], [3.04, 11.38, 35.09], [7.97, 12.29, 35.09], [3.03, 6.19, 35.09], [7.98, 8.74, 35.09], [1.92, 2.82, 34.57], [6.07, 0.62, 34.23], [6.02, 5.84, 34.19], [0.98, 12.28, 34.14], [0.92, 7.07, 34.11], [5.09, 9.28, 33.78], [8.9, 11.14, 33.25], [3.96, 4.93, 33.25], [8.89, 5.84, 33.25], [3.96, 12.64, 33.25], [8.91, 2.29, 33.25], [2.84, 9.27, 32.74], [6.99, 7.06, 32.4], [6.96, 12.27, 32.37], [1.9, 5.83, 32.3], [1.85, 0.58, 32.27], [6.03, 2.83, 31.96], [9.84, 4.73, 31.42], [4.87, 11.35, 31.45], [9.82, 12.27, 31.36], [4.89, 6.22, 31.46], [9.86, 8.72, 31.43], [3.79, 2.79, 30.94], [7.91, 0.62, 30.59], [7.93, 5.82, 30.58], [2.81, 12.25, 30.45], [2.79, 7.11, 30.42], [6.93, 9.3, 30.13], [0.91, 11.14, 29.51], [5.83, 4.98, 29.55], [0.87, 5.75, 29.48], [5.82, 12.64, 29.69], [0.82, 2.24, 29.45], [4.71, 9.27, 29.05], [8.78, 7.07, 28.75], [8.8, 12.24, 28.54], [3.68, 5.71, 28.83], [3.75, 0.6, 28.62], [7.44, 2.59, 28.15], [2.1, 4.61, 27.94], [6.61, 11.44, 27.87], [1.76, 12.45, 27.63], [6.89, 6.2, 28.0], [1.61, 8.63, 27.73], [5.32, 2.99, 27.05], [9.78, 0.64, 26.97], [4.75, 12.26, 27.04]], "largest_force_eV_per_A": 0.051}, "notes_on_the_results": {"warnings": ["La₄O₄Se₃'s bare levels, and so the dipole, are those of its partly filled plane, and may be far from a real surface's. So may the line-up, where the crystals hardly bond.", "The joined cell has rearranged, moving an atom of Br in BaBr₂ by 2.9 Å, and another search could end elsewhere."]}, "run_times": ["structure search with the learned potential PET-MAD and D3 (182 atoms): 635 s on 16 vCPUs (AMD EPYC).", "r²SCAN+rVV10 potentials and edges of a bulk crystal in our DFT code, 2 runs (11 to 12 atoms): 6 to 9 s each on 16 vCPUs (AMD EPYC).", "HSE06 band edges of a bulk crystal in our DFT code, 2 runs (11 to 12 atoms): 11 to 18 s each on 16 vCPUs (AMD EPYC, Intel Xeon).", "r²SCAN+rVV10 relaxation of a slab in our DFT code, 5 runs (72 to 182 atoms): 32 to 1,202 s each on 16 vCPUs (AMD EPYC).", "r²SCAN+rVV10 single point of a slab in our DFT code, 5 runs (72 to 182 atoms): 31 to 270 s each on 16 vCPUs (AMD EPYC, Intel Xeon)."]}